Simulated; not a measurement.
{"material": "P-31m Ta₂N(0001) on I-42d CuBSe₂(103)", "family": "metals on semiconductors and insulators", "design": {"substrate": "CuBSe2", "film": "Ta2N", "fit": 1}, "method": "One abrupt interface between two stoichiometric slabs in vacuum, at 0 K, with the film strained to the substrate. Indices are on the axes of each space group's standard setting. Each crystal was relaxed beforehand in r²SCAN+rVV10 in VASP. The learned potential PET-MAD ranked its faces and endings, and with D3 chose the arrangement, and but for magnetic metals and some other magnets set the film's thinning and inner displacements and each slab's far face, which DFT holds as they are. r²SCAN+rVV10 in our DFT code (PAW, 480 eV, dipole correction) relaxed up to 6 Å on each side of the interface, and the same atoms of each slab alone, for up to three pairs of endings. The values are those of the pair with the highest work of separation less the cost of its two cuts, which is the potential's less what the bare slabs gain in DFT. Band edges are those of the unstrained bulk crystals in HSE06, plus any spin–orbit shift from r²SCAN in VASP, lined up by the atoms' potentials in each slab's middle, and followed to the interface along any field there.", "check_against_measurements": {"summary": "The barriers were compared with published measurements on 249 pairs, whatever face was measured and with a pair's two barriers related by its measured gap, and were 0.45 eV off for electrons and 0.53 for holes (root mean square), with the largest misses on wide gaps. Their differences between two substrates under one metal beat predicting none, though for electrons only narrowly without the gaps of over 5 eV, but those between two metals on one substrate didn't: they were 0.44 eV off against 0.38, though 70% of those measured at 0.2 eV or more had the right sign. The works were compared with those of 62 pairs, mostly from liquid drops on ceramics or glass and then raised by 28% (the median by which the solid metals' calculated surface energies exceed their liquids' measured surface tensions), and were 0.76 J/m² too high on average, most of all on nitrides, SiC and diamond, and their differences were worse than predicting none (1.04 against 0.54 J/m²). The dipole is unchecked. Where two metals' barriers were calculated to differ by 0.65 eV or more, the measured difference was typically a third of that, so a ranking of metals is the calculation's, and may not hold in real contacts. The 25 electron barriers that were calculated at 0.6 eV or less, with 1.5 eV or more for holes, were 0.5 eV too low on average. About a fifth of the library was added after this comparison: most of its magnets, ordered alloys and semimetals, every crystal of over 24 atoms, and those with Pr, Nd or a noble gas. Eleven electron barriers with those metals, seven of them Cr's, were then 0.77 eV off, or 0.43 without Cr on BN, which was 2.2 eV too low. Three more were stopped unfinished.", "properties": {"electron barrier": {"bar": "missed, with an error in a change of substrate of 0.63 eV, against a bar of 0.40 and 1.31 for predicting no change", "least_change_taken_as_resolved": "0.65 eV"}, "hole barrier": {"bar": "missed, with an error in a change of substrate of 0.80 eV, against a bar of 0.40 and 1.71 for predicting no change", "least_change_taken_as_resolved": "0.8 eV"}}, "failed": {"a barrier's change between two metals on one substrate": "an error of 0.44 eV, against a bar of 0.40 and 0.38 for predicting no change", "work of separation": "an error in a change of 1.04 J/m², against a bar of 0.45 and 0.54 for predicting no change"}}, "known_limit": "Against measurements of liquid metals on crystals with a gap, this method's works of separation did worse than predicting no change. They are those of ideal, clean faces, and can be many times the measured ones, above all on diamond, SiC and nitrides. Our DFT code often warns that a k-mesh, which is shifted off Γ, lacks the crystal's symmetry. For 107 bulk crystals with that warning, the HSE06 gaps were within 0.1 eV of VASP's. Its effect on the slabs is untested.", "warnings": ["Nothing tests how far the two crystals would react in time, or whether this interface could be grown. Other faces, endings or oxygen contents can give very different values."], "caution": "Some of these results are doubtful; see the notes after them.", "substrate": {"formula": "CuBSe2", "space_group": "I-42d", "lattice_lengths_A": [5.273, 5.273, 9.643], "face": "(103)", "cells_in_the_ending": 1, "outer_planes_before_relaxing": "Se, B at 0.5 Å, Se at 0.8 Å, B at 1.2 Å", "on_the_relaxed_bare_face": "each element's outermost atom lies at a depth of 0.0 Å for Se, 1.1 Å for B and 1.8 Å for Cu", "hse06_gap_eV": 2.34, "r2scan_rvv10_gap_without_spin_orbit_coupling_eV": 1.66, "spin_orbit_coupling_included": true, "bare_ionisation_energy_eV": 6.18, "bare_electron_affinity_eV": 3.84}, "film": {"formula": "Ta2N", "space_group": "P-31m", "lattice_lengths_A": [5.279, 5.279, 4.923], "face": "(0001)", "cells_in_the_ending": 1, "outer_planes_before_relaxing": "Ta₃, N at 1.2 Å, Ta₃ at 2.4 Å", "on_the_relaxed_bare_face": "each element's outermost atom lies at a depth of 0.0 Å for Ta and 1.1 Å for N", "note": "The lattice lengths are the unstrained crystal's, and the bare levels the strained film's.", "bare_work_function_eV": 4.9}, "fit": "4 cells of Ta₂N(0001) on 2 of CuBSe₂(103), with [11-20] along [010], in 97.7 Å² and 220 atoms; the film is strained by +1.3% and −0.1% in the plane and −0.6% along its normal", "values": {"electron_barrier_eV": 1.41, "hole_barrier_eV": 0.93, "work_of_separation_J_per_m2": 2.94, "shortest_distance_across_A": 2.1, "interface_dipole_eV": -0.34}, "standard_errors": {"electron_barrier_eV": 0.16, "hole_barrier_eV": 0.16, "interface_dipole_eV": 0.46, "shortest_distance_across_A": 0.05}, "definitions": {"electron_barrier_eV": "The substrate's conduction edge less the Fermi level.", "hole_barrier_eV": "The Fermi level less the substrate's valence edge.", "work_of_separation_J_per_m2": "The energy to part the interface into two relaxed slabs, with the film still strained.", "shortest_distance_across_A": "The shortest distance between an atom of the substrate and one of the film.", "interface_dipole_eV": "How far joining raises the film's levels against the substrate's, from where a common vacuum level puts them.", "standard_errors": "Rough allowances for tied endings, a field in a slab, charge in r²SCAN's bands or a semimetal's gap on the k-mesh. They aren't statistical, and leave out the method's own error."}, "search": ["the learned potential PET-MAD, with D3's dispersion, relaxed 128 placings of 6 pairs of endings, and has a work of separation of 3.18 J/m² for this one", "CuBSe₂ ends, before relaxing and in one cell of its face, in Se, B at 0.5 Å, Se at 0.8 Å, B at 1.2 Å", "Ta₂N ends, before relaxing and in one cell of its face, in Ta₃, N at 1.2 Å, Ta₃ at 2.4 Å"], "other_endings": ["in the same DFT with CuBSe₂ ending in Cu, Se at 0.3 Å, CuSe at 0.8 Å, B at 1.4 Å, which ranks 0.01 J/m² behind: electron barrier 1.10 eV, hole barrier 1.25 eV, dipole +0.57 eV and work of separation 2.93 J/m², with a bare ionisation energy of 5.58 eV for CuBSe₂ and Ta–B nearest across (its joined cell's furthest atom, of Cu, moved 2.44 Å; less sure, for a rearranged joined cell and the start of a reaction or of mixing)", "in the same DFT with Ta₂N ending in N, Ta₃ at 1.2 Å, N at 2.5 Å (the cut goes through a plane of N₂, and leaves it partly filled, with N), which ranks 0.64 J/m² behind: electron barrier 1.65 eV, hole barrier 0.69 eV, dipole −0.65 eV and work of separation 2.10 J/m², with a bare work function of 4.84 eV for Ta₂N and N–B nearest across (its joined cell's furthest atom, of Se, moved 2.30 Å; less sure, for a rearranged joined cell and the start of a reaction or of mixing)", "another pair of endings ties with the first, in this ranking or in the potential's alone, so its values could have come first"], "bonding": "shortest distance across 2.10 Å (Ta–B, the film's atom first); contacts within 1.17 times their covalent radii and 0.7 Å of both atoms' shortest: Ta–B 9.2 per nm² at 2.10–2.70 Å, Ta–Se 17.4 per nm² at 2.54–3.04 Å, Ta–Cu 7.2 per nm² at 2.62–3.22 Å", "structure": {"cell_A": [[5.273, 0.0, 0.0], [0.0, 18.527, 0.0], [0.0, 0.0, 48.0]], "symbols": "Cu Se Cu Se B Se B Se Cu Se Cu Se B Se B Se Cu Se Cu Se B Se B Se Cu Se Cu Se B Se B Se Cu Se Cu Se B Se B Se Cu Se Cu Se B Se B Se Cu Se Cu Se B Se B Se Cu Se Cu Se B Se B Se Cu Se Cu Se B Se B Se Cu Se Cu Se B Se B Se Cu Se Cu Se B Se B Se Cu Se Cu Se B Se B Se Cu Se Cu Se B Se B Se Cu Se Cu Se B Se B Se N N Ta Ta Ta N Ta Ta Ta N N Ta Ta Ta N Ta Ta Ta N N Ta Ta Ta N Ta Ta Ta N N Ta Ta Ta N Ta Ta Ta N N Ta Ta Ta N Ta Ta Ta N N Ta Ta Ta N Ta Ta Ta N N Ta Ta Ta N Ta Ta Ta N N Ta Ta Ta N Ta Ta Ta N N Ta Ta Ta N Ta Ta Ta N N Ta Ta Ta N Ta Ta Ta N N Ta Ta Ta N Ta Ta Ta N N Ta Ta Ta N Ta Ta Ta", "substrate_atoms": 112, "positions_from_the_learned_potential_A": [[2.8, 3.95, 7.79], [4.51, 2.54, 7.46], [3.15, 0.84, 8.34], [1.27, 7.93, 7.87], [0.39, 6.68, 9.01], [1.08, 4.8, 8.99], [5.24, 2.97, 9.3], [1.33, 1.43, 9.77], [2.47, 8.77, 9.81], [4.21, 7.05, 10.35], [2.69, 5.25, 10.69], [3.97, 3.28, 10.93], [2.63, 1.73, 11.38], [3.73, 18.53, 11.72], [5.27, 7.54, 12.09], [1.33, 5.98, 12.53], [5.27, 4.02, 12.75], [1.56, 2.27, 13.09], [5.27, 0.52, 13.44], [3.96, 7.82, 13.65], [2.64, 6.27, 14.12], [3.71, 4.52, 14.47], [2.64, 2.77, 14.81], [3.96, 1.22, 15.28], [5.27, 8.53, 15.5], [1.56, 6.77, 15.84], [5.27, 5.02, 16.18], [1.32, 3.06, 16.4], [5.27, 1.51, 16.87], [3.71, 9.02, 17.21], [2.64, 7.27, 17.55], [3.96, 5.73, 18.02], [2.64, 3.76, 18.24], [4.2, 2.01, 18.58], [2.64, 0.26, 18.93], [1.32, 7.56, 19.14], [5.27, 6.02, 19.61], [1.08, 4.26, 19.96], [5.27, 2.51, 20.3], [1.31, 0.94, 20.74], [2.68, 8.28, 20.93], [4.19, 6.52, 21.31], [2.65, 4.76, 21.66], [3.9, 2.79, 21.93], [2.53, 1.25, 22.39], [1.15, 8.79, 22.65], [0.06, 7.09, 22.94], [1.34, 5.56, 23.46], [0.03, 3.62, 23.78], [1.15, 1.51, 23.9], [4.11, 17.3, 25.15], [4.08, 7.37, 24.62], [2.54, 6.07, 25.06], [3.59, 4.31, 25.47], [1.75, 1.37, 25.82], [3.76, 1.19, 25.62], [0.16, 13.21, 7.79], [1.88, 11.81, 7.46], [0.51, 10.1, 8.34], [3.91, 17.19, 7.87], [3.02, 15.94, 9.01], [3.72, 14.07, 8.99], [2.6, 12.24, 9.3], [3.97, 10.69, 9.77], [5.1, 18.03, 9.81], [1.57, 16.32, 10.35], [0.06, 14.51, 10.69], [1.34, 12.54, 10.93], [5.26, 11.0, 11.38], [1.1, 9.26, 11.72], [2.63, 16.8, 12.09], [3.96, 15.24, 12.53], [2.64, 13.29, 12.75], [4.2, 11.53, 13.09], [2.64, 9.78, 13.44], [1.32, 17.08, 13.65], [5.27, 15.54, 14.12], [1.08, 13.78, 14.47], [5.27, 12.03, 14.81], [1.32, 10.49, 15.28], [2.64, 17.79, 15.5], [4.2, 16.04, 15.84], [2.64, 14.28, 16.18], [3.96, 12.32, 16.4], [2.64, 10.78, 16.87], [1.08, 18.29, 17.21], [5.27, 16.53, 17.55], [1.32, 14.99, 18.02], [5.27, 13.03, 18.24], [1.56, 11.27, 18.58], [5.27, 9.52, 18.93], [3.96, 16.82, 19.14], [2.64, 15.28, 19.61], [3.71, 13.53, 19.96], [2.64, 11.77, 20.3], [3.98, 10.25, 20.78], [5.24, 17.53, 21.02], [1.55, 15.77, 21.32], [5.2, 14.02, 21.75], [1.33, 12.09, 21.84], [0.1, 10.51, 22.31], [3.72, 18.01, 22.8], [2.95, 16.23, 22.65], [3.95, 14.86, 23.69], [2.78, 12.81, 23.49], [4.4, 11.25, 24.05], [3.69, 9.57, 25.47], [1.38, 16.79, 25.41], [3.99, 15.28, 25.86], [1.42, 13.42, 25.37], [5.25, 12.04, 25.78], [1.29, 9.32, 25.77], [1.49, 10.47, 40.54], [4.12, 8.93, 40.54], [3.29, 7.39, 39.62], [3.24, 10.44, 39.61], [0.6, 8.97, 39.61], [4.14, 12.02, 38.39], [5.02, 7.39, 37.21], [2.38, 8.93, 37.21], [5.02, 10.47, 37.21], [1.5, 10.47, 35.98], [4.14, 8.94, 35.98], [3.26, 7.39, 34.74], [3.26, 10.47, 34.74], [0.62, 8.94, 34.73], [4.14, 12.02, 33.53], [5.02, 7.39, 32.34], [2.36, 8.94, 32.33], [5.01, 10.49, 32.33], [1.46, 10.47, 31.09], [4.12, 8.96, 31.14], [3.2, 7.37, 29.99], [3.23, 10.52, 29.89], [0.54, 8.91, 29.82], [4.09, 12.04, 28.65], [5.19, 7.46, 27.15], [2.76, 8.84, 27.75], [5.13, 10.54, 27.55], [4.13, 5.84, 40.54], [1.49, 4.3, 40.54], [0.66, 2.76, 39.62], [0.6, 5.81, 39.61], [3.23, 4.34, 39.61], [1.5, 7.39, 38.39], [2.38, 2.76, 37.21], [5.02, 4.3, 37.21], [2.38, 5.84, 37.21], [4.14, 5.84, 35.98], [1.5, 4.31, 35.98], [0.63, 2.76, 34.74], [0.62, 5.84, 34.74], [3.26, 4.3, 34.73], [1.5, 7.39, 33.53], [2.4, 2.74, 32.32], [5.04, 4.29, 32.33], [2.39, 5.84, 32.35], [4.16, 5.8, 31.12], [1.53, 4.33, 31.1], [0.6, 2.76, 29.94], [0.62, 5.87, 29.82], [3.27, 4.29, 29.84], [1.51, 7.38, 28.65], [2.54, 2.89, 27.37], [5.23, 4.41, 27.52], [2.5, 5.88, 27.38], [1.49, 1.21, 40.54], [4.12, 18.2, 40.54], [3.29, 16.65, 39.62], [3.24, 1.18, 39.61], [0.6, 18.24, 39.61], [4.14, 2.76, 38.39], [5.02, 16.65, 37.21], [2.38, 18.2, 37.21], [5.02, 1.21, 37.21], [1.5, 1.21, 35.98], [4.14, 18.2, 35.98], [3.26, 16.65, 34.74], [3.26, 1.21, 34.74], [0.62, 18.2, 34.73], [4.14, 2.76, 33.53], [5.02, 16.64, 32.3], [2.4, 18.18, 32.3], [5.02, 1.2, 32.31], [1.52, 1.19, 31.09], [4.14, 18.2, 31.04], [3.26, 16.63, 29.8], [3.23, 1.21, 29.78], [0.64, 18.16, 29.82], [4.24, 2.77, 28.64], [5.02, 16.58, 27.43], [2.46, 18.16, 27.35], [0.14, 1.31, 27.56], [4.13, 15.11, 40.54], [1.49, 13.56, 40.54], [0.66, 12.02, 39.62], [0.6, 15.07, 39.61], [3.23, 13.6, 39.61], [1.5, 16.65, 38.39], [2.38, 12.02, 37.21], [5.02, 13.57, 37.21], [2.38, 15.1, 37.21], [4.14, 15.11, 35.98], [1.5, 13.57, 35.98], [0.63, 12.02, 34.74], [0.62, 15.1, 34.74], [3.26, 13.57, 34.73], [1.5, 16.65, 33.53], [2.37, 12.04, 32.32], [5.01, 13.57, 32.32], [2.38, 15.12, 32.32], [4.14, 15.1, 31.06], [1.49, 13.58, 31.08], [0.59, 12.04, 29.85], [0.63, 15.1, 29.83], [3.24, 13.55, 29.84], [1.53, 16.62, 28.61], [2.37, 11.97, 27.32], [4.86, 13.62, 27.36], [2.26, 15.03, 27.29]], "relaxed_positions_A": [[2.8, 3.95, 7.79], [4.51, 2.54, 7.46], [3.15, 0.84, 8.34], [1.27, 7.93, 7.87], [0.39, 6.68, 9.01], [1.08, 4.8, 8.99], [5.24, 2.97, 9.3], [1.33, 1.43, 9.77], [2.47, 8.77, 9.81], [4.21, 7.05, 10.35], [2.69, 5.25, 10.69], [3.97, 3.28, 10.93], [2.63, 1.73, 11.38], [3.73, 18.53, 11.72], [5.27, 7.54, 12.09], [1.33, 5.98, 12.53], [5.27, 4.02, 12.75], [1.56, 2.27, 13.09], [5.27, 0.52, 13.44], [3.96, 7.82, 13.65], [2.64, 6.27, 14.12], [3.71, 4.52, 14.47], [2.64, 2.77, 14.81], [3.96, 1.22, 15.28], [5.27, 8.53, 15.5], [1.56, 6.77, 15.84], [5.27, 5.02, 16.18], [1.32, 3.06, 16.4], [5.27, 1.51, 16.87], [3.71, 9.02, 17.21], [2.64, 7.27, 17.55], [3.96, 5.73, 18.02], [2.64, 3.76, 18.24], [4.2, 2.01, 18.58], [2.64, 0.26, 18.93], [1.32, 7.56, 19.14], [5.27, 6.02, 19.61], [1.08, 4.26, 19.96], [5.27, 2.51, 20.3], [1.32, 0.96, 20.73], [2.67, 8.25, 20.98], [4.22, 6.5, 21.36], [2.64, 4.75, 21.69], [3.92, 2.79, 21.96], [2.54, 1.21, 22.4], [1.16, 8.75, 22.74], [0.09, 7.01, 23.04], [1.38, 5.46, 23.57], [0.06, 3.51, 23.83], [1.21, 1.42, 23.97], [3.65, 16.22, 25.42], [4.13, 7.23, 24.77], [2.56, 5.91, 25.23], [3.63, 4.09, 25.58], [1.82, 1.2, 25.92], [3.82, 0.83, 25.79], [0.16, 13.21, 7.79], [1.88, 11.81, 7.46], [0.51, 10.1, 8.34], [3.91, 17.19, 7.87], [3.02, 15.94, 9.01], [3.72, 14.07, 8.99], [2.6, 12.24, 9.3], [3.97, 10.69, 9.77], [5.1, 18.03, 9.81], [1.57, 16.32, 10.35], [0.06, 14.51, 10.69], [1.34, 12.54, 10.93], [5.26, 11.0, 11.38], [1.1, 9.26, 11.72], [2.63, 16.8, 12.09], [3.96, 15.24, 12.53], [2.64, 13.29, 12.75], [4.2, 11.53, 13.09], [2.64, 9.78, 13.44], [1.32, 17.08, 13.65], [5.27, 15.54, 14.12], [1.08, 13.78, 14.47], [5.27, 12.03, 14.81], [1.32, 10.49, 15.28], [2.64, 17.79, 15.5], [4.2, 16.04, 15.84], [2.64, 14.28, 16.18], [3.96, 12.32, 16.4], [2.64, 10.78, 16.87], [1.08, 18.29, 17.21], [5.27, 16.53, 17.55], [1.32, 14.99, 18.02], [5.27, 13.03, 18.24], [1.56, 11.27, 18.58], [5.27, 9.52, 18.93], [3.96, 16.82, 19.14], [2.64, 15.28, 19.61], [3.71, 13.53, 19.96], [2.64, 11.77, 20.3], [3.98, 10.23, 20.79], [5.19, 17.6, 21.01], [1.54, 15.84, 21.26], [5.32, 13.98, 21.63], [1.35, 12.05, 21.88], [0.09, 10.47, 22.36], [3.73, 18.07, 22.8], [3.03, 16.29, 22.49], [4.03, 14.91, 23.43], [2.83, 12.89, 23.46], [4.35, 11.19, 24.09], [3.85, 9.45, 25.59], [1.3, 16.57, 25.69], [4.27, 14.65, 26.44], [1.73, 13.04, 25.6], [5.17, 12.0, 25.81], [1.39, 9.33, 25.9], [1.55, 10.19, 40.74], [4.19, 8.65, 40.74], [3.36, 7.1, 39.82], [3.3, 10.16, 39.8], [0.66, 8.69, 39.8], [4.2, 11.74, 38.59], [5.08, 7.1, 37.4], [2.44, 8.65, 37.41], [5.08, 10.19, 37.41], [1.56, 10.19, 36.18], [4.2, 8.65, 36.18], [3.33, 7.1, 34.94], [3.32, 10.19, 34.93], [0.69, 8.65, 34.93], [4.2, 11.74, 33.73], [5.09, 7.09, 32.53], [2.44, 8.65, 32.54], [5.08, 10.19, 32.54], [1.55, 10.16, 31.3], [4.21, 8.65, 31.31], [3.31, 7.09, 30.14], [3.31, 10.2, 30.11], [0.66, 8.63, 30.0], [4.21, 11.72, 28.9], [5.35, 7.19, 27.32], [2.86, 8.58, 27.85], [5.21, 10.19, 27.8], [4.19, 5.56, 40.74], [1.55, 4.02, 40.74], [0.72, 2.47, 39.82], [0.66, 5.52, 39.8], [3.3, 4.06, 39.8], [1.57, 7.11, 38.59], [2.44, 2.47, 37.4], [5.08, 4.02, 37.41], [2.44, 5.56, 37.41], [4.2, 5.56, 36.18], [1.57, 4.02, 36.18], [0.69, 2.47, 34.94], [0.69, 5.56, 34.93], [3.32, 4.02, 34.93], [1.56, 7.1, 33.73], [2.47, 2.47, 32.51], [5.09, 4.01, 32.52], [2.45, 5.55, 32.52], [4.23, 5.53, 31.29], [1.59, 4.05, 31.27], [0.69, 2.48, 30.09], [0.68, 5.58, 29.97], [3.33, 4.02, 30.01], [1.61, 7.11, 28.84], [2.59, 2.66, 27.52], [5.28, 4.13, 27.68], [2.69, 5.63, 27.58], [1.55, 0.93, 40.74], [4.19, 17.91, 40.74], [3.36, 16.37, 39.82], [3.3, 0.89, 39.8], [0.66, 17.95, 39.8], [4.2, 2.47, 38.59], [5.08, 16.37, 37.4], [2.44, 17.91, 37.41], [5.08, 0.92, 37.41], [1.56, 0.93, 36.18], [4.2, 17.92, 36.18], [3.33, 16.37, 34.94], [3.32, 0.92, 34.93], [0.69, 17.92, 34.93], [4.2, 2.47, 33.73], [5.09, 16.37, 32.51], [2.45, 17.91, 32.51], [5.09, 0.92, 32.52], [1.59, 0.92, 31.27], [4.2, 17.94, 31.25], [3.31, 16.36, 30.06], [3.32, 0.94, 29.97], [0.69, 17.92, 30.02], [4.29, 2.51, 28.81], [5.0, 16.29, 27.74], [2.53, 17.92, 27.6], [0.22, 1.07, 27.7], [4.19, 14.82, 40.74], [1.55, 13.28, 40.74], [0.72, 11.74, 39.82], [0.66, 14.79, 39.8], [3.3, 13.32, 39.8], [1.57, 16.37, 38.59], [2.44, 11.73, 37.4], [5.08, 13.28, 37.41], [2.44, 14.82, 37.41], [4.2, 14.82, 36.18], [1.57, 13.28, 36.18], [0.69, 11.74, 34.94], [0.69, 14.82, 34.93], [3.32, 13.28, 34.93], [1.56, 16.37, 33.73], [2.44, 11.75, 32.53], [5.08, 13.29, 32.52], [2.45, 14.83, 32.52], [4.2, 14.81, 31.27], [1.57, 13.29, 31.29], [0.68, 11.73, 30.09], [0.68, 14.83, 30.04], [3.29, 13.28, 30.01], [1.59, 16.37, 28.86], [2.58, 11.59, 27.55], [5.19, 13.21, 27.66], [2.41, 14.81, 27.55]], "largest_force_eV_per_A": 0.073}, "notes_on_the_results": {"warnings": ["The joined cell has rearranged, moving an atom of Cu in CuBSe₂ by 3.0 Å, and another search could end elsewhere.", "The crystals have begun to react or mix, and the values include that. These atoms have lost at least half of their shortest bonds to their own crystal, and are bonded to the other: 1 Se of CuBSe₂ (from Cu to Ta), 2 Se of CuBSe₂ (from B to Ta) and 1 B of CuBSe₂ (from Se to Ta)."]}, "run_times": ["structure search with the learned potential PET-MAD and D3 (220 atoms): 1,009 s on 16 vCPUs (AMD EPYC).", "r²SCAN+rVV10 potentials and edges of a bulk crystal in our DFT code (8 atoms): 9 s on 16 vCPUs (AMD EPYC).", "HSE06 band edges of a bulk crystal in our DFT code (8 atoms): 15 s on 16 vCPUs (AMD EPYC).", "r²SCAN+rVV10 relaxation of a slab in our DFT code, 8 runs (108 to 220 atoms): 183 to 4,109 s each on 16 vCPUs (AMD EPYC, Intel Xeon).", "r²SCAN+rVV10 single point of a slab in our DFT code, 3 runs (220 atoms): 302 to 573 s each on 60 vCPUs (AMD EPYC, Intel Xeon).", "r²SCAN+rVV10 single point of a slab in our DFT code, 4 runs (108 to 112 atoms): 96 to 169 s each on 16 vCPUs (AMD EPYC)."]}